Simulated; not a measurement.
{"series": "Paramagnetic pairs with Sn on a site of Zn in wurtzite ZnO, at the charge +2", "what_changes": "its partner (a small v is a vacancy)", "about": "These values are gathered from the members' own records, and the series may have further members that aren't given here. A pair of members is compared in the methods that have both. The methods disagree on it if two put it in opposite orders, each by more than any stated margin, and it's otherwise too close to tell if one is within that margin. Signs are counted likewise. A percentage is null where the mean size is within the margin. Agreement between methods doesn't show that they're right.", "quantities": [{"quantity": "the principal hyperfine coupling of ¹⁷O, for the shell and along the axis where it's largest in HSE06, in MHz", "methods_and_checks": ["These are calculated by DFT in VASP, in HSE06, a dielectric-dependent PBE0, r²SCAN and PBEsol, all at HSE06's static structure, with no spin–orbit coupling. Even in the hybrids, a small isotropic part can be off by tens of per cent or more for that reason, as each record's tests on radicals show. Each cell has one k-point. For the same spin density a coupling goes as 1/S. Against measured couplings, HSE06's median error in size was 7% for nuclei other than transition-metal guests' own, which passed our check, and 39% for those, which missed it: d³ and d⁵ ions were too small, and the d⁷ and d⁸ ions of Co, Ni and Cu too large."], "members": [{"member": "Ag_Zn, S = 1/2", "HSE06": -122.0, "DD-PBE0": -120.0, "r²SCAN": -117.0, "PBEsol": -85.5}, {"member": "Cu_Zn, S = 1/2", "note": "the PAW file's error in its metal's a is large", "HSE06": -68.9, "DD-PBE0": -69.8, "r²SCAN": -81.1, "PBEsol": -68.8}, {"member": "v_Zn, S = 1", "HSE06": -154.0, "DD-PBE0": -152.0, "r²SCAN": -125.0}]}, {"quantity": "the principal hyperfine coupling of ⁶⁷Zn, for the shell and along the axis where it's largest in HSE06, in MHz", "methods_and_checks": ["These are calculated by DFT in VASP, in HSE06, a dielectric-dependent PBE0, r²SCAN and PBEsol, all at HSE06's static structure, with no spin–orbit coupling. Even in the hybrids, a small isotropic part can be off by tens of per cent or more for that reason, as each record's tests on radicals show. Each cell has one k-point. For the same spin density a coupling goes as 1/S. Against measured couplings, HSE06's median error in size was 7% for nuclei other than transition-metal guests' own, which passed our check, and 39% for those, which missed it: d³ and d⁵ ions were too small, and the d⁷ and d⁸ ions of Co, Ni and Cu too large."], "members": [{"member": "Ag_Zn, S = 1/2", "HSE06": -12.1, "DD-PBE0": -12.0, "r²SCAN": -14.3, "PBEsol": -10.9}, {"member": "Cu_Zn, S = 1/2", "note": "the PAW file's error in its metal's a is large", "HSE06": -2.19, "DD-PBE0": -2.28, "r²SCAN": -4.38, "PBEsol": -5.06}, {"member": "v_Zn, S = 1", "HSE06": -11.9, "DD-PBE0": -12.0, "r²SCAN": -13.9, "PBEsol": -10.8}], "agreement": {"margin": 1.0, "all methods": {"on_each_member's_sign": {"agree": 3, "disagree": 0}, "on_each_pair's_order": {"agree": 2, "disagree": 0, "too_close_to_tell": 1}}, "DD-PBE0 against HSE06": {"on_each_member's_sign": {"agree": 3, "disagree": 0}, "on_each_pair's_order": {"agree": 2, "disagree": 0, "too_close_to_tell": 1}, "mean_difference": -0.03, "mean_absolute_difference_as_percent_of_the_mean_size": 1.1, "mean_absolute_difference_in_changes_between_members_as_percent_of_their_mean_size": 2.0}, "r²SCAN against HSE06": {"on_each_member's_sign": {"agree": 3, "disagree": 0}, "on_each_pair's_order": {"agree": 2, "disagree": 0, "too_close_to_tell": 1}, "mean_difference": -2.13, "mean_absolute_difference_as_percent_of_the_mean_size": 24.4, "mean_absolute_difference_in_changes_between_members_as_percent_of_their_mean_size": 2.0}, "PBEsol against HSE06": {"on_each_member's_sign": {"agree": 3, "disagree": 0}, "on_each_pair's_order": {"agree": 2, "disagree": 0, "too_close_to_tell": 1}, "mean_difference": -0.19, "mean_absolute_difference_as_percent_of_the_mean_size": 19.7, "mean_absolute_difference_in_changes_between_members_as_percent_of_their_mean_size": 41.1}}}]}